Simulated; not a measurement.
{"material": "epitaxial SrTiO₃ on Si(001), with 0 added O atoms", "what": "A dielectric film's permittivity, and the inverse capacitance of its ideal interface, calculated in r²SCAN+rVV10", "check_against_measurements": "Neither the interface capacitance nor the permittivity was checked against measurements on such a channel. On six capacitors the same method's interface capacitance failed its check, doing worse than guessing. So it is only this model interface's, and shouldn't be taken for a real device's.", "starting_cell": "A slab has 20 Å of the channel, at r²SCAN's lattice from VASP, under 15 Å of the insulator, in a cell of 59 Å² with vacuum on both sides. Hydrogen closes the channel's back, and one of its deep planes is held. The film's crystal is of the Pm-3m type, strained in the plane by -1.4%. The channel's top atoms form rows of dimers, with half a layer of Sr in their troughs, and the film begins and ends with a plane of its alkaline-earth oxide. The interface has no added oxygen, or one O on each atom of a dimer (four a cell), or one within each dimer too (six). Each was started at three shifts. r²SCAN in our DFT code (PAW, 500 eV) relaxed 9 slabs, to 0.04 eV/Å. The lowest sound one with each amount of oxygen is kept. This one is 1.5 eV above the lowest that was kept, in r²SCAN, with oxygen priced where Si and quartz coexist. The runs that made it aren't among those below.", "relaxation": "r²SCAN+rVV10 in our DFT code relaxed that cell again, to 0.01 eV/Å, on r²SCAN's lattice, at which it leaves the channel in slight tension (about 0.6% in Ge), with no spin and with only its lowest 3 Å held. No atom moved more than 0.24 Å. It wasn't searched for unstable modes.", "warnings": ["The channel is only about 2 to 3 nm thick, so it is a quantum well and not a wafer's inversion layer. The inverse capacitance includes the carriers' depth in it, and so depends on its thickness, on their sign and density, and on whether the interface holds them. In many such cells they spread through the whole well.", "The k-mesh is too coarse to resolve the subbands away from Γ, or any other valleys, and there is no spin–orbit coupling. Neither effect was tested."], "definitions": "The permittivity is along the film's normal. For a film of thickness t, 1/C per area is t/(ε ε₀) plus this one interface's inverse capacitance, and a capacitor's other interface adds its own. t counts from an arbitrary plane between the two sides, at the height 29.86 Å in the structure below, and each Å by which that plane is moved into the film adds 11.29/ε m²/F. A negative value only means that the film acts thinner than t. The added oxide thickness is the same quantity in Å of SiO₂. The channel's quantum capacitance is left out, and is a further term in series, which can be far larger.", "with_relaxed_ions": {"method": "r²SCAN+rVV10, on 4×4 k-points with 0.026 eV of Fermi–Dirac smearing. A charged sheet over the film draws in 3×10¹² holes per cm², and the values come from a straight line through the potential's change in the film. The ions relax in its field, at 0 K, with the film free along its normal and in shear but clamped in its plane. Constant forces cancel those that the first relaxation left. Electrons were tried first, with frozen ions, and gave no value.", "program": "Our DFT code (PAW, 500 eV)", "known_error": "The inverse capacitance depends on the model by several m²/F. Two of CaF₂ on Si(111), with 20 and 30 Å of Si, differ by 3.2. Four of SiO₂ on Si(001), with different bonding, were nearly 5 apart in a trial, which missed our bar of 2.9. The permittivity's error is unknown here. In thicker, unstrained crystalline films on metals it was a median of 4% from measurements, but four of five above 30 were 18 to 110% too high.", "warnings": ["Some of these results are doubtful; see the notes after them."], "why_null": "The film is too thin or uneven for one permittivity, which varies by 92% in its middle. Only 55% of the carriers are at Γ, where the channel has its band edge, so many probably lie in states of the interface.", "errors_from_the_lines_bend_and_any_leak_alone": {"permittivity": 200.0, "inverse_capacitance_m2_per_F": 0.3}, "static_permittivity": null, "inverse_interface_capacitance_m2_per_F": null, "added_oxide_thickness_A": null, "notes_on_the_results": {"warnings": ["The gate stack's results may be inaccurate because the permittivity varies by 92.3% near the middle of the film. Use a thicker film of one material.", "So high a permittivity rests on a soft mode, and is very sensitive to the lattice and the temperature."]}}, "with_frozen_ions": {"method": "r²SCAN+rVV10, on 4×4 k-points with 0.026 eV of Fermi–Dirac smearing. A charged sheet over the film draws in 3×10¹² holes per cm², and the values come from a straight line through the potential's change in the film. The ions are frozen. Electrons were tried first, with frozen ions, and gave no value.", "program": "Our DFT code (PAW, 500 eV)", "known_error": "The inverse capacitance depends on the model by several m²/F. Two of CaF₂ on Si(111), with 20 and 30 Å of Si, differ by 3.2. Four of SiO₂ on Si(001), with different bonding, were nearly 5 apart in a trial, which missed our bar of 2.9. The permittivity's error is unknown here. In thicker, unstrained crystalline films on metals it was 5% too high on average.", "warnings": ["Some of these results are doubtful; see the notes after them."], "why_null": "The film is too thin or uneven for one permittivity, which varies by 4% in its middle. Only 55% of the carriers are at Γ, where the channel has its band edge, so many probably lie in states of the interface.", "errors_from_the_lines_bend_and_any_leak_alone": {"permittivity": 0.2, "inverse_capacitance_m2_per_F": 0.6}, "electronic_permittivity": null, "inverse_interface_capacitance_m2_per_F": null, "added_oxide_thickness_A": null, "notes_on_the_results": {"warnings": ["The gate stack's results may be inaccurate because the permittivity varies by 3.8% near the middle of the film. Use a thicker film of one material."]}}, "structure": {"about": "As relaxed above.", "cell_in_the_plane_A": [[7.693, 0.0], [0.0, 7.693]], "symbols": "Si Si Si Si Si Si Si Si Si Si Si Si Si Si Si Si Si Si Si Si Si Si Si Si Si Si Si Si Si Si Si Si Si Si Si Si Si Si Si Si Si Si Si Si Si Si Si Si Si Si Si Si Si Si Si Si Si Si Si Si Si Si Si Si H H H H H H H H Sr Sr O O O Sr O Sr Sr Sr Ti Ti O O Ti O Ti O O O O O O O O Sr O Sr Sr Sr Ti Ti O O Ti O Ti O O O O O O O O Sr O Sr Sr Sr Ti Ti O O Ti O Ti O O O O O O O O Sr O Sr Sr Sr", "positions_A": "0.65 3.84 27.82; 0.65 -0.01 27.82; 3.19 -0.01 27.82; 3.19 3.84 27.82; 0.20 5.76 26.41; 0.20 1.92 26.41; 3.64 5.76 26.41; 3.64 1.92 26.41; 1.92 5.76 24.86; 1.92 1.92 24.86; 5.77 5.76 25.22; 5.77 1.92 25.22; 1.92 3.84 23.56; 1.92 -0.01 23.56; 5.77 -0.01 23.82; 5.77 3.84 23.82; -0.06 3.84 22.33; -0.06 0.00 22.33; 3.91 0.00 22.33; 3.91 3.84 22.33; -0.04 5.77 20.98; -0.04 1.92 20.98; 3.89 5.77 20.98; 3.89 1.92 20.98; 1.92 5.77 19.66; 1.92 1.92 19.66; 5.77 5.77 19.58; 5.77 1.92 19.58; 1.92 3.84 18.29; 1.92 0.00 18.29; 5.77 0.00 18.23; 5.77 3.84 18.23; 0.01 3.84 16.90; 0.01 0.00 16.90; 3.83 0.00 16.90; 3.83 3.84 16.90; 0.01 5.77 15.54; 0.01 1.92 15.54; 3.84 5.77 15.54; 3.84 1.92 15.54; 1.92 5.77 14.18; 1.92 1.92 14.18; 5.77 5.77 14.20; 5.77 1.92 14.20; 1.92 3.84 12.82; 1.92 0.00 12.82; 5.77 0.00 12.83; 5.77 3.84 12.83; 0.00 3.85 11.47; 0.00 0.00 11.47; 3.85 0.00 11.47; 3.85 3.85 11.47; 0.00 5.77 10.11; 0.00 1.92 10.11; 3.85 5.77 10.11; 3.85 1.92 10.11; 1.92 5.77 8.76; 1.92 1.92 8.76; 5.77 5.77 8.75; 5.77 1.92 8.75; 1.92 3.85 7.41; 1.92 0.00 7.41; 5.77 0.00 7.41; 5.77 3.85 7.41; 0.80 3.85 6.50; 3.05 3.85 6.50; 0.80 0.00 6.50; 3.05 0.00 6.50; 4.64 0.00 6.50; 6.90 0.00 6.50; 4.64 3.85 6.50; 6.90 3.85 6.50; 5.77 5.76 28.68; 5.77 1.91 28.68; 1.92 1.91 43.01; 1.92 5.76 43.01; 5.77 1.91 43.01; 0.02 7.68 42.84; 5.77 5.76 43.01; 0.03 3.83 42.84; 3.81 7.68 42.84; 3.83 3.83 42.84; 1.92 1.91 41.05; 1.92 5.76 41.05; 1.72 7.68 41.05; 2.12 3.83 41.04; 5.77 1.91 41.10; -0.01 2.11 41.04; 5.77 5.76 41.10; -0.01 5.55 41.04; 5.97 7.68 41.03; 5.56 3.83 41.03; 3.85 1.71 41.04; 3.85 5.96 41.04; 1.92 1.91 39.08; 1.92 5.76 39.08; 5.77 1.91 39.03; 0.01 7.68 39.03; 5.77 5.76 39.03; 0.00 3.83 39.03; 3.85 7.68 39.03; 3.83 3.83 39.03; 1.92 1.91 37.06; 1.92 5.76 37.06; 2.12 7.68 37.12; 1.72 3.83 37.12; 5.77 1.91 37.11; -0.01 1.71 37.08; 5.77 5.76 37.11; -0.01 5.96 37.08; 5.57 7.68 37.05; 5.97 3.83 37.05; 3.85 2.11 37.08; 3.85 5.56 37.08; 1.92 1.91 35.15; 1.92 5.76 35.16; 5.77 1.91 35.07; -0.02 7.68 35.12; 5.77 5.76 35.07; 0.01 3.83 35.12; 3.83 7.68 35.12; 3.86 3.83 35.12; 1.92 1.91 33.10; 1.92 5.76 33.10; 1.79 7.68 33.20; 2.05 3.83 33.20; 5.77 1.91 33.12; -0.01 2.05 33.13; 5.77 5.76 33.12; -0.01 5.62 33.13; 5.91 7.68 33.05; 5.63 3.83 33.05; 3.85 1.77 33.13; 3.85 5.89 33.13; 1.92 1.91 31.24; 1.92 5.76 31.24; 5.77 1.91 31.03; 0.08 7.68 31.30; 5.77 5.76 31.03; 0.07 3.83 31.30; 3.77 7.68 31.30; 3.76 3.83 31.30"}, "run_times": ["r²SCAN+rVV10 relaxation of the stack in our DFT code (142 atoms): 438 s on 16 vCPUs (AMD EPYC).", "r²SCAN+rVV10 gating of the stack in our DFT code, with no result: 743 s on 16 vCPUs (AMD EPYC).", "r²SCAN+rVV10 gating of the stack with frozen ions in our DFT code (142 atoms): 725 s on 16 vCPUs (AMD EPYC).", "r²SCAN+rVV10 gating of the stack with relaxed ions in our DFT code (142 atoms): 4,265 s on 32 vCPUs (AMD EPYC)."]}